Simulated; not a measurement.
{"formula": "SrCu2F8", "space_group": "I-4", "property": "elastic stiffness", "method": {"name": "r²SCAN, from the stresses under strains of about 1% with the atoms relaxed, at 0 K", "program": "dft", "known_error": "In our tests of r²SCAN on semiconductors and insulators without moments, the bulk modulus was typically 6% from the measured one (167 crystals), and the shear modulus 4%, mostly too high (57)."}, "notes": ["The constants are the independent ones, in Voigt's notation, with x along a and y in the plane of a and b.", "The first three moduli are a polycrystal's, as Hill's means of Reuss's and Voigt's bounds, and they give the sound speeds and the Debye temperature. The hydrostatic bulk modulus is a single crystal's, in the limit of zero pressure. The minimum conductivity is Cahill's estimate of what vibrations alone would carry in the same solid fully disordered, at high temperature, and isn't the crystal's.", "An elastically stable crystal can still have unstable vibrations.", "The remaining notes are on the crystal's structure and ground state.", "In our tests on oxides and fluorides of Cu or Ag that is beyond divalent, the gap in r²SCAN was typically 45 to 65% narrower than HSE06's, which may itself be too wide."], "structure": {"cell": {"a": 9.149, "c": 6.821}, "sites": [["Sr", "2a", 0, 0, 0], ["Sr", "2c", 0, 0.5, 0.25], ["Cu", "8g", 0.1591, 0.2168, 0.622], ["F", "8g", 0.0174, 0.8296, 0.7004], ["F", "8g", 0.0506, 0.7799, 0.2781], ["F", "8g", 0.1, 0.3878, 0.5458], ["F", "8g", 0.1647, 0.2489, 0.0295]], "relaxed_in": "r²SCAN", "starting_structure": "a guess, made by putting other elements into a known structure and scaling its cell"}, "values": {"bulk_modulus_GPa": 36.1, "shear_modulus_GPa": 9.8, "young_modulus_GPa": 26.8, "poisson_ratio": 0.38, "elastically_stable": true, "elastic_constants_GPa": {"C11": 55.4, "C12": 33.3, "C13": 28.1, "C33": 41.2, "C44": 8.7, "C66": 12.6, "C16": -4.4}, "density_g_per_cm3": 4.27, "hydrostatic_bulk_modulus_GPa": 35.3, "bulk_modulus_bounds_GPa": [35.3, 36.8], "shear_modulus_bounds_GPa": [9.3, 10.2], "universal_anisotropy_index": 0.48, "bulk_over_shear_modulus": 3.7, "young_moduli_along_x_y_z_GPa": [27.6, 27.6, 23.4], "linear_compressibilities_along_x_y_z_per_TPa": [6.31, 6.31, 15.7], "longitudinal_sound_speed_km_per_s": 3.39, "transverse_sound_speed_km_per_s": 1.51, "mean_sound_speed_km_per_s": 1.71, "debye_temperature_K": 216, "minimum_lattice_thermal_conductivity_W_per_m_K": 0.65}, "ground_state": {"method": "r²SCAN", "program": "dft", "energy_above_hull_meV_per_atom": 50, "magnetic_order": "none"}, "run_times": {"this_property": ["r²SCAN relaxation in a fixed cell for the elastic constants, 5 runs (22 atoms, 96 k-points): from 8 s (1 step) to 88 s (5 steps) on 16 vCPUs (Intel Xeon), summing to 3.8 min."]}}